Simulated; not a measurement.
{"formula": "Sr2InSe4", "space_group": "P-1", "property": "band gap", "method": {"name": "HSE06, without phonons or spin–orbit coupling, but for the values that name the coupling", "program": "dft", "known_error": "In our tests on 150 semiconductors to which it gave 1 to 4 eV, HSE06 missed the measured gap by 0.3 eV on average, and was up to about 1 eV too narrow in ionic ones."}, "notes": ["Coordinates of k are in the reciprocal axes of the conventional cell."], "structure": {"cell": {"a": 6.192, "b": 10.099, "c": 13.153, "alpha": 104.54, "beta": 90.32, "gamma": 90.75}, "sites": [["Sr", "2i", 0.2405, 0.0825, 0.3712], ["Sr", "2i", 0.2538, 0.6222, 0.4786], ["Sr", "2i", 0.2555, 0.4353, 0.1103], ["Sr", "2i", 0.2587, 0.8866, 0.8473], ["In", "2i", 0.1583, 0.8027, 0.105], ["In", "2i", 0.323, 0.2079, 0.698], ["Se", "2i", 0.0567, 0.3605, 0.31], ["Se", "2i", 0.2629, 0.2121, 0.8918], ["Se", "2i", 0.2422, 0.3311, 0.5583], ["Se", "2i", 0.2437, 0.0514, 0.1146], ["Se", "2i", 0.2449, 0.616, 0.9414], ["Se", "2i", 0.2596, 0.9477, 0.609], ["Se", "2i", 0.2513, 0.7466, 0.2824], ["Se", "2i", 0.4445, 0.3608, 0.3083]], "relaxed_in": "r²SCAN+rVV10", "starting_structure": "a guess, made by putting other elements into a known structure and scaling its cell"}, "values": {"band_gap_eV": 1.79, "gap_type": "direct", "valence_top_at": "zone-boundary point k = (0.5, 0, 0)", "conduction_bottom_at": "zone-boundary point k = (0.5, 0, 0)", "least_direct_gap_eV": 1.79, "band_gap_with_spin_orbit_eV": 1.78}, "ground_state": {"method": "r²SCAN+rVV10", "program": "dft", "energy_above_hull_meV_per_atom": 48, "band_gap_eV": 1.19, "magnetic_order": "none"}, "notes_on_the_results": {"notes": ["The valence bands are as high at the zone-boundary point k = (0.5, 0, −0.5), to within 0.01 eV.", "The gap with spin–orbit coupling is HSE06's, less the 0.01 eV that the coupling takes from the gap in r²SCAN on this structure."]}, "run_times": {"this_property": ["HSE06 single point with band energies (28 atoms, 8 k-points, bands at 5 k-points): 53 s on 32 vCPUs (Intel Xeon).", "r²SCAN single point (28 atoms, 12 k-points): 43 s on 4 vCPUs (Intel Xeon).", "r²SCAN single point (28 atoms, 60 k-points): 56 s on 16 vCPUs (Intel Xeon).", "r²SCAN single point with band energies, 2 runs (28 atoms, 12 k-points): 28 s (bands at 52 k-points) and 69 s (bands at 68 k-points) on 16 vCPUs.", "r²SCAN+SOC single point with band energies (28 atoms, 12 k-points, with a search for the band edges over many further k-points): 51 s on 16 vCPUs (AMD EPYC).", "Together these used 86 vCPU-minutes.", "Of these, the runs added for a study of the band edges with spin–orbit coupling (methods run: r²SCAN, r²SCAN+SOC) used 57 vCPU-minutes.", "A calculation may also rest on runs that weren't added for it."]}}